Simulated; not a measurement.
{"reaction": "WF6 + H → WF5 + HF", "what": "Abstraction in the gas: H takes F from W.", "about": "One reaction of two uncharged molecules in the gas. The first is a precursor for atomic layer or chemical vapour deposition, a fragment of one or the product of its earlier exchanges, and the other a co-reactant, etchant, by-product or radical that it may meet. Such reactions run where doses overlap, and are only analogues of those on a surface. The reaction was listed by rule, so the same pair may react faster in another way, and its molecules may never have been made. Each is taken as a monomer, though some, such as BH3 and many of Al's, dimerise. Formulas show which atoms are joined, and no multiple bonds.", "method": {"program": "PySCF 2.15.1, in Gaussian basis sets with density fitting. Elements beyond Kr have scalar-relativistic core potentials, and lighter ones no relativity.", "search": "The learned potential OrbMol-v2 searched each molecule's shapes, conformers and spins. It sought the path from random guesses with the bonds half made, and by drawing the free molecules together, and followed each saddle down on both sides. Isomers of one complex are taken to interconvert freely.", "structures": "The lowest few forms of each molecule and the lowest path's saddles were relaxed in ωB97X-D3(BJ), in def2-TZVP with def2-SVP on C and H. So were that path's intermediates, and the reactants' complex and the deepest one where the potential binds them by over 34 kJ/mol, in one whole spin. That functional also gave the harmonic vibrations (by finite differences), the dipoles, the Mayer bond orders and the Hirshfeld charges, whose free atoms are spherical, spin-restricted Hartree–Fock ones.", "energies": "Single points on those structures in def2-TZVPD, with no counterpoise correction. ωB97M-V is the main method, and each molecule has the spin that is lowest in it. Open shells are unrestricted, and so is a singlet saddle, pair's complex or molecule with a partly filled d shell, where ωB97X-D3(BJ) finds that lower. Those states were tested for stability only in that functional, from which the others start. The d⁰ molecules of Cr, Ru and Os were tested too, unless a doubt says otherwise, but are taken as open shells only where all four functionals prefer that by 8 kJ/mol or more, since exact exchange favours it. Other singlet molecules are restricted and untested. r²SCAN has no exact exchange, and usually puts barriers too low. Spin–orbit coupling is left out, but for the levels of free O, OH and halogen atoms, which are from separate first-order PBE0 runs in our DFT code.", "CCSD(T)": "On restricted Hartree–Fock orbitals with a frozen core, in def2-TZVPP, plus MP2's change on going to def2-QZVPP. It isn't extrapolated to a complete basis. Transition metals' outer s and p shells, and the d shells of Ga to Br and In to I, are correlated in these valence bases with no counterpoise correction, which overbinds their saddles and complexes (by up to 26 kJ/mol, or 39%, in a few tests in MP2).", "thermal_terms": "Ideal gases at 1 bar, of rigid rotors with unscaled harmonic vibrations, each in one conformer. The entropy of modes under about 100 cm⁻¹ is damped by Grimme's formula. All the methods share these terms.", "rates": "Transition-state theory from the free reactants over each saddle, with Eckart's tunnelling. That is in series with their meeting, as hard spheres 5 Å across, and with the products' parting, by detailed balance with such a meeting (or for a single product, with its falling apart at kT/h). They're forward rates, in the limit of high pressure, with any complex in a steady state. An error of 10 kJ/mol changes one eightfold at 300 °C. The shared entropies' error can be tenfold too, and isn't in the spread."}, "known_errors": ["Against measurements on small molecules, ωB97M-V missed three of our five marks. Its reaction enthalpies are off by 7 kJ/mol on average (8%) in 27 cases with no transition metal, which passed, and by 20 (24%) in 14 with one, which missed. Its 16 rates of abstraction are off threefold on average, which passed. Its 12 other rates are off twentyfold, and their changes between like cases by 106%, which missed. The worst are its only two of transition metals: Ti(NMe2)4 with NH3 is ten million times too slow, for no known reason, and Fe(CO)4 with H2, which changes spin, 20,000 times too fast. Its 20 activation energies are off by 7 kJ/mol (42%), which missed. In that order CCSD(T), which lacks that Ti case, is off by 6%, 16%, elevenfold, eightfold and 21%. Four more cases have no calculated rate. Nearly all the rates are of silanes and germanes, and none is of Mo, W, Ru, Rh or Ir, nor of an exchange between centres, a silylation, an addition to an oxo or a transfer of O.", "In 47 random cases with a rate, most of them small, a separate search from other random starts gave one over ten times higher in 1 (2%), by 300,000 times, and over ten times lower in 2.", "DFT refines only the potential's lowest saddle for a stage, unless that fails. "], "molecules": {"WF6": {"spin": "singlet", "reacting_bonds": ["W–F 1.84 Å, order 1.09"], "charges_e": ["W +0.99"], "dipole_D": 0.0, "symmetry_number": 24}, "H": {"spin": "doublet", "dipole_D": 0.0, "symmetry_number": 1}, "WF5": {"spin": "doublet", "charges_e": ["W +0.94"], "dipole_D": 0.72, "symmetry_number": 2}, "HF": {"spin": "singlet", "reacting_bonds": ["H–F 0.93 Å, order 0.97"], "dipole_D": 1.9, "symmetry_number": 1}}, "reaction_enthalpy_at_298_K_kJ_mol": {"ωB97M-V": -72.5, "PW6B95-D3(BJ)": -65.8, "PBE0-D3(BJ)": -59.7, "r²SCAN-D4": -19.5, "CCSD(T)": -70.3, "range": "53.0 kJ/mol, 92% of their mean size", "signs": "agree"}, "of_which_zero_point_kJ_mol": 14.0, "reaction_entropy_at_298_K_J_mol_K": 81.3, "ωB97M-V_reaction_free_energy_at_1_bar_kJ_mol": {"100 °C": -102.5, "200 °C": -109.8, "300 °C": -116.7, "400 °C": -123.4}, "paths": [{"whole_spin": "doublet", "tries": 264, "path": "The lowest found. A lower one may exist.", "stages": [{"saddle_between": "the reactants' complex and the products' complex, by descents in DFT", "imaginary_mode_cm-1": "2116i", "enthalpy_over_the_free_reactants_at_298_K_kJ_mol": {"ωB97M-V": 67.7, "PW6B95-D3(BJ)": 53.0, "PBE0-D3(BJ)": 52.0, "r²SCAN-D4": 37.9, "CCSD(T)": 83.5, "range": "45.6 kJ/mol, 78% of their mean size", "signs": "agree"}, "of_which_zero_point_kJ_mol": 3.8, "entropy_at_298_K_J_mol_K": -70.1, "parting": ["W–F 1.91 Å, order 0.82"], "forming": ["H–F 1.42 Å, order 0.18"], "other_bonds_between_the_two": ["W–H 2.82 Å, order 0.26"], "charge_on_the_first_reactants_atoms_e": -0.1, "spin_on_them": 0.45, "structure_Å": "W 0.00 0.00 0.00; F 1.67 -0.07 0.80; F 0.13 1.82 -0.16; F -0.76 0.11 1.67; F -1.61 0.06 -0.91; F 0.79 -0.11 -1.74; F -0.09 -1.83 -0.03; H -0.14 -0.10 -2.82"}], "lowest_complexes_found": [{"what": "the products' complex", "enthalpy_over_the_free_reactants_at_298_K_kJ_mol": {"ωB97M-V": -121.9, "PW6B95-D3(BJ)": -110.7, "PBE0-D3(BJ)": -101.6, "r²SCAN-D4": -71.5, "range": "50.4 kJ/mol, 50% of their mean size", "signs": "agree"}, "entropy_at_298_K_J_mol_K": -52.8, "parting": ["W–F 2.31 Å, order 0.25"], "forming": ["H–F 0.94 Å, order 0.90"], "charge_on_the_first_reactants_atoms_e": -0.26, "spin_on_them": 1.0}, {"what": "the reactants' complex", "enthalpy_over_the_free_reactants_at_298_K_kJ_mol": {"ωB97M-V": 0.8, "PW6B95-D3(BJ)": 0.0, "PBE0-D3(BJ)": 0.0, "r²SCAN-D4": 0.1, "range": "0.8 kJ/mol, of values near zero", "signs": "too near zero to tell"}, "entropy_at_298_K_J_mol_K": -38.6, "parting": ["W–F 1.84 Å, order 1.09"], "forming": ["H–F 3.45 Å, order 0.00"], "charge_on_the_first_reactants_atoms_e": -0.01, "spin_on_them": 0.01}]}], "rates": {"°C": [100, 200, 300, 400], "log10_rate_constant_cm3_per_molecule_and_s": {"ωB97M-V": [-17.7, -16.4, -15.3, -14.5], "PW6B95-D3(BJ)": [-15.9, -14.8, -14.0, -13.4], "PBE0-D3(BJ)": [-15.7, -14.7, -13.9, -13.3], "r²SCAN-D4": [-14.0, -13.3, -12.7, -12.2], "CCSD(T)": [-19.8, -18.1, -16.8, -15.7], "range": [5.8, 4.8, 4.1, 3.5]}, "ωB97M-V_log10_chance_per_collision": [-9.1, -7.8, -6.8, -5.9], "ωB97M-V_limited_at_300_°C_by": "a saddle", "ωB97M-V_tunnelling_factor_at_the_highest_saddle": [64.0, 9.0, 4.0, 2.6]}, "doubts": ["An open 5d shell has strong spin–orbit coupling, which is left out, and can move these energies by tens of kJ/mol."], "run_times": ["search over shapes, conformers and spins, with the learned potential OrbMol-v2, 3 runs (2 to 7 atoms): 12 to 21 s each on 4 vCPUs (AMD EPYC, Intel Xeon).", "ωB97X-D3(BJ) relaxations and vibrations, and single points in four functionals, in PySCF (7 atoms): 278 s on 8 vCPUs (AMD EPYC).", "ωB97X-D3(BJ) relaxations and vibrations, and single points in four functionals, in PySCF, 2 runs (1 to 2 atoms): 3 to 10 s each on 4 vCPUs (AMD EPYC).", "ωB97X-D3(BJ) relaxations and vibrations, and single points in four functionals, in PySCF (6 atoms): 508 s on 16 vCPUs (AMD EPYC).", "search for a reaction's path, with the learned potential OrbMol-v2, 2 runs (8 atoms): 193 to 319 s each on 16 vCPUs (AMD EPYC).", "ωB97X-D3(BJ) saddle search and vibrations, and single points in four functionals, in PySCF (8 atoms): 1,311 s on 8 vCPUs (AMD EPYC).", "ωB97X-D3(BJ) relaxation of a complex, its vibrations, and single points in four functionals, in PySCF, 2 runs (8 atoms): 542 to 870 s each on 8 vCPUs (AMD EPYC).", "CCSD(T) in a triple-zeta basis, and MP2 in that and a quadruple-zeta one, in PySCF, 3 runs (6 to 8 atoms): 630 to 6,378 s each on 16 vCPUs (AMD EPYC, Intel Xeon).", "CCSD(T) in a triple-zeta basis, and MP2 in that and a quadruple-zeta one, in PySCF, 2 runs (1 to 2 atoms): 2 to 4 s each on 4 vCPUs (AMD EPYC)."]}